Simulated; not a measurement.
{"formula": "SrPt2Al", "space_group": "R-3m", "property": "orbital make-up of the electronic states", "method": {"name": "r²SCAN, with Löwdin's projections of the states", "program": "our DFT code", "known_error": "In our tests on 61 crystals, our DFT code and VASP agreed within 0.05 eV on a centre and 1 point on a share nine times in ten, but another choice of orbitals often changes a share by 10 to 60% of itself, and typically moves a centre by 0.1 eV, or by 0.3 for an early metal's d and 0.7 for a metal's p."}, "notes": ["Our DFT code projects the states on free atoms' orbitals, made orthogonal by Löwdin's method, and our own script averages over energy, so counts and shares are approximate.", "A shell's centre is the mean energy of the middle 80% of its filled states, over all its element's atoms, and its marks are the means around their 10% and 90% points. Its count includes its share of the bonds, so a formally empty shell has one too.", "Energies are from the Fermi level, and states are counted down to −12 eV, or −17 for Al 3p. A shell may have gaps between its marks, so its centre is a mean and needn't be a level. Weight in a distant band can pull a mark far out, and the centre too.", "Densities of states are of both spins, and are converged to about 5%, except beside narrow peaks and in dips. Those at the Fermi level are averaged over about 0.1 eV, so beside a steep edge they take in its tail.", "The rest of the states lies in shells that aren't named, such as most elements' outer s, or in no orbital, as between the atoms. Most metals' empty p shells aren't projected on, so their neighbours' counts and shares take in part of that weight.", "The empty d shell of Sr is projected on for the shares, and not for the counts.", "The d shell of Sr is wide enough to take in part of the neighbours' states, so its weight at the Fermi level can be too high.", "These states are calculated without spin–orbit coupling, which would split Pt 5d."], "structure": {"cell": {"a": 5.726, "c": 24.248}, "sites": [["Sr", "3a", 0, 0, 0], ["Sr", "6c", 0, 0, 0.1395], ["Pt", "18h", 0.1661, 0.8339, 0.4127], ["Al", "3b", 0, 0, 0.5], ["Al", "6c", 0, 0, 0.3329]], "relaxed_in": "r²SCAN", "starting_structure": "a guess, made by putting other elements into another crystal's structure, and relaxing or resizing it with learned potentials"}, "values": {"filled_shells": {"Pt 5d": {"electrons_per_atom": 9.2, "centre_eV": -3.57, "lower_mark_eV": -5.4, "upper_mark_eV": -2.0}, "Al 3p": {"electrons_per_atom": 2.3, "centre_eV": -3.7, "lower_mark_eV": -6.8, "upper_mark_eV": -0.5}}, "states_at_the_fermi_level_per_eV_per_atom": 0.39, "mean_states_per_eV_per_atom_in_ranges_from_the_fermi_level": {"−1.5 to 0 eV": 0.37, "−0.3 to 0 eV": 0.37, "0 to 0.3 eV": 0.39, "0 to 1.5 eV": 0.4}, "shares_at_the_fermi_level_percent": {"Al 3p": 31, "Pt 5d": 25, "Sr 4d": 21, "the rest": 23}, "states_at_the_fermi_level_per_eV_per_atom_of_its_element": {"Sr 4d": 0.32, "Pt 5d": 0.2, "Al 3p": 0.49}}, "ground_state": {"method": "r²SCAN", "program": "our DFT code", "energy_above_hull_meV_per_atom": 6, "magnetic_order": "none"}, "notes_on_the_results": {"notes": ["Within 1.5 eV of the Fermi level the density of states, per eV and atom and averaged over about 0.1 eV, is highest (0.51) at −1.10 eV. Within 1.5 eV of the Fermi level it is lowest (0.30) at +0.85 eV."]}, "run_times": {"this_property": ["Our DFT code, r²SCAN single point with density of states, 2 runs (12 atoms, 7×7×7 k-mesh, 14×14×14 k-mesh for the density of states): 30 s each on 16 vCPUs (AMD EPYC).", "Of these, the runs added for the analysis of the shells (methods run: r²SCAN) used 8.0 vCPU-minutes.", "Of these, the runs added for the analysis of the Fermi level (methods run: r²SCAN) used 8.0 vCPU-minutes.", "A calculation may also rest on runs that weren't added for it."]}}